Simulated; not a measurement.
{"property": "nucleation of a metal on a surface: a small cluster, flat against heaped", "metal": "Cu", "atoms": 3, "substrate": "Ta(110)", "series": ["Cu clusters on Ta(110), by the number of atoms", "Clusters of 3 atoms on Ta(110), by the metal", "Clusters of 3 Cu atoms, by the substrate"], "slab": "The slab was cut from the bulk crystal, and its lowest 48 atoms are held. Its cell has 96 atoms.", "method": "Plane-wave PAW DFT, with a dipole correction, a 3×3 k-mesh and 0.15 eV of Gaussian smearing, from which the energies are extrapolated to none. r²SCAN+rVV10 (cutoff 450 eV) chose the structures. RPBE (420 eV) and PBEsol (420 eV) relaxed those again wherever they give a value, with no wider search. Each of these has its own lattice constant. In the DFT code each final energy had a search for lower electronic states with collinear spins, which doesn't try every magnetic order. There is no spin–orbit, zero-point or thermal term, and no vibrations were calculated. The free atom is in each method's lowest state, which needn't be the real atom's.", "search": "The learned potentials PET-MAD-S v1.6.0 and PET-OMat-S v1.0.0 (with D3) relaxed 200 random, grown and altered starts, and any that split or came within 4.3 Å of its periodic image was dropped. r²SCAN+rVV10 at 450 eV on a 2×2 k-mesh shifted off Γ began to relax 9 of their low structures, and went on with 5, of which 3 had the full settings. A potential also chose some of the relaxations' steps, but every structure here ends on DFT's own forces (at most 0.06 eV/Å, or 0.08 in the other relaxed methods).", "definitions": "A cluster is heaped if an atom sits on top of others, or stands over 1.2 Å above one and clearly further from the slab, so an upright one counts. Any other is called flat, and can be tilted, puckered or even three-dimensional. Either may be a saddle. One under which a bond of the slab has parted counts apart, as reacted. Reactions, alloying and defects weren't searched for. But for their difference, the energies are of the lower of flat and heaped, and a positive binding is a gain.", "known_errors": "This method missed our own marks against measurements. In r²SCAN+rVV10, dimers' binding on metals had a median error of 47% (0.09 eV; always guessing the measured median gives 34%), too strong in 6 of 14, with the right sign in 10 of 11 changes over 0.1 eV. Lone atoms' binding, nearly all on metals, had a median error of 26% (0.53 eV; always guessing the measured median gives 15%), too strong in 21 of 26, with the right sign in 48 of 62 changes over 0.1 eV. Whether the flat cluster of six is the lower gave the observed wetting in 50 of 59 pairs, and wrongly said 'wets' in 9 and 'does not wet' in 0, while guessing that metals alone are wetted gets 50. No nitride, silica or passivated face was among these. A search of twice the effort from another seed, on 25 random pairs of this sort, ended over 0.1 eV lower for 8 of 129 structures and as much higher for 1 (by at most 1.2 eV, or 11% of that one's binding against free atoms). It found 6 forms that the first hadn't, and missed 3. With a denser mesh (and a metal one layer thicker) or a wider sheet, the binding per atom of 12 clusters of four against free atoms moved by at most 0.09 eV (2%). Heaped less flat moved by at most 0.11 eV (10% of its mean size), but for one case whose new search missed the lowest heap, by 2.0 eV.", "energies_eV": {"heaped less flat, for the whole cluster (positive if flat is lower)": {"r²SCAN+rVV10": 1.92, "RPBE": 1.57, "PBEsol": 1.82}, "binding per atom, against lone adatoms": {"r²SCAN+rVV10": 0.09, "RPBE": 0.04, "PBEsol": 0.1}, "binding of the last atom, against a lone adatom": {"r²SCAN+rVV10": 0.16, "RPBE": 0.08, "PBEsol": 0.18}, "energy per atom over the bulk metal": {"r²SCAN+rVV10": -0.04, "RPBE": -0.26, "PBEsol": -0.02}, "binding per atom, against free atoms": {"r²SCAN+rVV10": 4.18, "RPBE": 3.3, "PBEsol": 4.09}}, "agreement_on_the_sign": {"heaped less flat, for the whole cluster (positive if flat is lower)": "all 3 methods agree", "binding per atom, against lone adatoms": "too close to tell, as a value is within 0.04 eV of zero"}, "structures_in_r²SCAN+rVV10": {"surface_cell_ang": [[11.41, -8.07], [7.61, 10.76]], "flat": {"shape": "a line", "raised_atoms": 0, "distances_between_neighbours_ang": [2.6, 2.6], "each_atom's_nearest_in_the_slab_ang": ["Ta 2.55, Ta 2.61, Ta 2.72", "Ta 2.57, Ta 2.57", "Ta 2.55, Ta 2.61, Ta 2.72"], "heights_over_the_clean_slab's_highest_atom_but_H_ang": [1.91, 1.91, 1.91], "largest_move_of_a_slab_atom_but_H_ang": 0.12, "bader_charge_e": -1.27, "atoms'_Hirshfeld_moments_muB": [0.0, 0.0, 0.0], "moment_of_the_cell_muB": 0.0, "work_function_eV": 4.69, "binding_within_the_cluster_lifted_off_and_frozen_eV": 2.93, "binding_of_that_frozen_cluster_to_the_slab_eV": 9.61, "distance_to_its_periodic_image_ang": 10.5, "atoms_from_its_middle_ang": ["Cu -0.70 2.50 0.00", "Cu 0.00 0.00 0.00", "Cu 0.70 -2.50 0.00"], "nearest_slab_atoms_ang": ["Ta 1.94 -1.26 -1.86", "Ta -1.94 1.26 -1.86", "Ta 0.96 1.46 -1.88", "Ta -0.96 -1.46 -1.88", "Ta 0.02 4.14 -1.91", "Ta -0.02 -4.14 -1.91", "Ta -2.82 4.00 -1.85", "Ta 2.82 -4.00 -1.85"]}, "heaped": {"shape": "planar", "raised_atoms": 1, "distances_between_neighbours_ang": [2.32, 2.32, 2.64], "each_atom's_nearest_in_the_slab_ang": ["Ta 2.55, Ta 2.60, Ta 2.88", "Ta 2.55, Ta 2.60, Ta 2.89", "Ta 4.05"], "heights_over_the_clean_slab's_highest_atom_but_H_ang": [1.93, 1.93, 3.83], "largest_move_of_a_slab_atom_but_H_ang": 0.09, "bader_charge_e": -0.91, "atoms'_Hirshfeld_moments_muB": [0.0, 0.0, 0.0], "moment_of_the_cell_muB": 0.0, "work_function_eV": 4.67, "binding_within_the_cluster_lifted_off_and_frozen_eV": 3.88, "binding_of_that_frozen_cluster_to_the_slab_eV": 6.74, "distance_to_its_periodic_image_ang": 11.7, "atoms_from_its_middle_ang": ["Cu -1.32 -0.06 -0.63", "Cu 1.32 0.09 -0.63", "Cu 0.00 -0.03 1.27"], "nearest_slab_atoms_ang": ["Ta 0.41 -1.38 -2.52", "Ta -0.42 1.40 -2.53", "Ta 2.45 1.40 -2.58", "Ta -2.45 -1.37 -2.58", "Ta -3.27 1.31 -2.51", "Ta 3.27 -1.29 -2.51"]}}, "lone_adatom": {"binding_against_the_free_atom_eV": {"r²SCAN+rVV10": 4.09, "RPBE": 3.26, "PBEsol": 3.99}, "in_r²SCAN+rVV10": {"each_atom's_nearest_in_the_slab_ang": ["Ta 2.56, Ta 2.56, Ta 2.91, Ta 2.93"], "heights_over_the_clean_slab's_highest_atom_but_H_ang": [1.88], "largest_move_of_a_slab_atom_but_H_ang": 0.08, "bader_charge_e": -0.45, "atoms'_Hirshfeld_moments_muB": [0.0], "moment_of_the_cell_muB": 0.0, "work_function_eV": 4.85}}, "free_atom's_unpaired_electrons": {"r²SCAN+rVV10": 1.0, "RPBE": 1.0, "PBEsol": 1.0}, "bulk_metal_cohesive_energy_eV": {"r²SCAN+rVV10": 4.14, "RPBE": 3.04, "PBEsol": 4.08}, "clean_slab_in_r²SCAN+rVV10": {"work_function_eV": 4.99}, "other_runs": "Those of the lone adatom, the clean slab and the other references are in this pair's record of two atoms, and each smaller cluster's in its own.", "run_times": ["search for a cluster's structures on the learned potential PET-MAD-S v1.6.0 (99 atoms): 508 s on 8 vCPUs (AMD EPYC).", "search for a cluster's structures on the learned potential PET-OMat-S v1.0.0 (99 atoms): 146 s on 8 vCPUs (AMD EPYC).", "r²SCAN+rVV10 points of a first look at a cluster (first steps chosen on PET-MAD-S v1.6.0, corrected to them), in the DFT code, 5 runs (99 atoms): 307 to 412 s each on 8 vCPUs (AMD EPYC).", "r²SCAN+rVV10 points of a first look at a cluster (first steps chosen on PET-OMat-S v1.0.0, corrected to them), in the DFT code, 4 runs (99 atoms): 303 to 352 s each on 8 vCPUs (AMD EPYC).", "r²SCAN+rVV10 points that relax a cluster (first steps chosen on PET-MAD-S v1.6.0, corrected to them), in the DFT code (99 atoms): 433 s on 8 vCPUs (AMD EPYC).", "r²SCAN+rVV10 points that relax a cluster, with the search for lower states (first steps chosen on PET-MAD-S v1.6.0, corrected to them), in the DFT code, 3 runs (99 atoms): 949 to 1,302 s each on 32 vCPUs (AMD EPYC).", "RPBE points that relax a cluster, with the search for lower states (first steps chosen on PET-MAD-S v1.6.0, corrected to them), in the DFT code, 2 runs (99 atoms): 573 to 607 s each on 32 vCPUs (AMD EPYC).", "PBEsol points that relax a cluster, with the search for lower states (first steps chosen on PET-MAD-S v1.6.0, corrected to them), in the DFT code, 2 runs (99 atoms): 421 to 452 s each on 32 vCPUs (AMD EPYC).", "r²SCAN+rVV10 single points of a cluster lifted off its slab, with the search for lower states, in the DFT code, 2 runs (3 atoms): 42 to 50 s each on 8 vCPUs (AMD EPYC)."]}